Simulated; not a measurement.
{"series": "Thermal ALD on NiSi(010) from Ni(dmap)2", "what_changes": "the co-reactant", "about": "These values are gathered from the members' own records, and the series may have further members that aren't given here. A pair of members is compared in the methods that have both. The methods disagree on it if two put it in opposite orders, each by more than any stated margin, and it's otherwise too close to tell if one is within that margin. Signs are counted likewise. A percentage is null where the mean size is within the margin. Agreement between methods doesn't show that they're right.", "quantities": [{"quantity": "the lowest temperature at which the film grows, limited or not, in K", "methods_and_checks": ["Our own mean-field simulations of thermal ALD on one face of the film, every 25 °C from 50 to 650 °C, with rate constants from plane-wave DFT: rev-vdW-DF2's structures and vibrations, and each functional's single points. Doses are 10 Pa of the precursor for 2 s and 100 Pa of each co-reactant for 10 s. optB88-vdW is close kin to rev-vdW-DF2, and RPBE has no dispersion, which can give a molecule a false barrier to landing. The model has only the film's own surface and buries free carbon only where a quantity says so, so it can miss the decomposition that ends a real window. It assumes that by-products never return, so that an uphill cycle can run, that a dose of Si or B limits itself, and that just one layer of a compound film can react in a cycle, and mixes freely. It also assumes that H and a co-reactant's own species don't crowd the precursor's, though in DFT's layers they do. Many windows rest on that, so a note gives rev-vdW-DF2's value with shared crowding where it differs. Each cycle has its own list of steps, whose choice can change a carbon-bearing precursor's growth hundreds of times, and decide whether there is any. A full layer can jam, since a step's products need their whole size in it, which can give a false lack of growth. Growth can be very sensitive to those sizes: making one residue 7% smaller cut one cycle's a hundredfold, and giving fragments that differ only in H their own sizes, in place of one, moved some onsets by over 200 K, in several functionals alike. Growth counts as the film's where it's near its composition, the precursor doesn't go on depositing with its residues, and no one foreign solid stays favoured, with over one atom a nm² of its foreign elements on the face, through all the doses (in unlimited growth, the precursor's) of the last cycle, or of most of the last ones where they swing. One usually is after some dose, so a real film may be impure. Growth doesn't count as self-limited where a longer dose of the precursor, or of a co-reactant with Al or Zn, was found to raise the deposit steeply, to several layers. All four functionals put every checked deposition from a halide, a carbonyl or RuO4 too far uphill, by about half of its enthalpy's mean size, so a lack of growth, or etching, may be false even where they agree. This model missed our pass mark against published processes (70% of each outcome right, and temperatures within 50 K, better than guessing their median and 75% in order). So did an earlier version, whose cases guided its changes. It ran at its own doses, on flat faces, and is fitted to no case, but wasn't built blind to any. Growth counted, self-limited or not, at any temperature that the paper tried, unless one foreign solid stayed favoured. The figures are rev-vdW-DF2's. Its new cases are too few for a pass. Of 6 processes that grew the metal, it grew it in 3, but all of those are just old cases with one more dose. In 6 that grew an oxide or a nitride, it grew no metal, but nothing else either. For 7 precursors, its temperatures of decomposition were a mean 219 K from the published ones (42% of the absolute temperature; +162 K with its sign), or 120 K (23%; +40 K) if their carbon can become graphite, against 85 K for guessing their median. Many of the published ones are only upper bounds, and one is disputed. On the old cases, which are no test of the changes, it grew the metal in 19 of the 24 that did (RPBE in 4, and rev-vdW-DF2 in 2 if every adsorbate crowds every other), and wrongly in 3 of the 11 that didn't. It was off by 78 K (16%; +58 K) in 18 lowest reported temperatures of growth, against 47 K for guessing, and by 267 K (50%; +255 K) in 8 of decomposition, or 126 K (24%; +37 K) with graphite, against 86 K. Temperatures outside 50 to 650 °C count as those ends, and without graphite 9 of the 15 precursors didn't decompose below 650 °C. Most of the processes that grew the metal burn the ligands of Ru, Rh or Ir, and none confirms the model's growth from a chloride, or of a silicide or an aluminide. The model also missed our pass mark on published processes for Co, Cu, Ni, Pt, W and four nitrides, with no silicide or aluminide among them. They were listed beforehand, but the model was then changed after runs on closely related cycles, and a few weren't calculated. In rev-vdW-DF2 it grew the metal in 13 of 15 that did (7 if every adsorbate crowds every other, and 4 in RPBE), though two of those were only a Cu precursor's own decomposition. The count stayed at 13 until more of nitrogen's steps were added, which made it 14, but that came after these results had been seen, so the gain is no test. It grew the metal in just 2 of 12 more that had been set aside as poorer tests. It grew a conducting nitride in 2 of 10 that did, and only from 450 °C. Of 28 that gave an oxide, another nitride or nothing, it wrongly grew the conductor in 11 (4 with that crowding), and nothing in 14. With O₂ or O₃ as the only co-reactant, all 12 processes of Co, Cu, Ni and W really gave oxides, but it gave the metal in 7. It was off by a mean 122 K (23% of the absolute temperature; +89 K with its sign) in 11 lowest reported temperatures of growth, most of all on the nitrides, against 79 K for guessing their median. In 11 temperatures of decomposition, many only bounds and none on Cu or Ni, it was off by 264 K (51%; +264 K), or 135 K (26%; +84 K) with graphite, against 66 K. Those figures count as 650 °C the 2 that didn't grow below that, and the 7 that didn't decompose (1 with graphite)."], "members": [{"member": "Si2Cl6 and then H2", "note": "None up to 923 K in rev-vdW-DF2, r²SCAN+rVV10, optB88-vdW and RPBE. Any metal from the precursor by itself grows at this compound face's rates, though it would soon cover the face, so such growth may be false. As the precursor lands, a ligand already lets go of much of its hold on the metal, so its binding includes that, and its first barriers aren't those of the whole molecule. Whether a search finds such a form is partly chance, and can make similar precursors' binding differ by over 2 eV. The precursor's carbon has no sink in the model's main runs, so any that stays shuts the face, and limits the growth by assumption. A lack of deposition by the precursor alone, or a window's upper end, is therefore no sign that it's stable. In the other limit, if its carbon can also become graphite with no barrier, which may be too easy, the precursor alone first goes on depositing at 200 °C in rev-vdW-DF2. Only bare C atoms and chains become graphite, so any other fragments can jam the face, and delay that by over 100 K. Near or below the simulated amounts of Ni* and O*, DFT's layers rebuild the face or react, so their saturation is unsure, and a real face may go on reacting."}, {"member": "Si2H6", "note": "None up to 923 K in rev-vdW-DF2, r²SCAN+rVV10 and optB88-vdW. The cycles already deposit from 323 K in r²SCAN+rVV10 (solid SiO2) and 398 K in RPBE (solid SiO2), and only the favouring of that solid keeps this from counting. How much of it would form wasn't calculated. At 525 °C in RPBE the deposit's ratio of Si to Ni is over an eighth off 1, so some or all of it is another silicide or the metal, though it counts as NiSi. Any metal from the precursor by itself grows at this compound face's rates, though it would soon cover the face, so such growth may be false. As the precursor lands, a ligand already lets go of much of its hold on the metal, so its binding includes that, and its first barriers aren't those of the whole molecule. Whether a search finds such a form is partly chance, and can make similar precursors' binding differ by over 2 eV. The precursor's carbon has no sink in the model's main runs, so any that stays shuts the face, and limits the growth by assumption. A lack of deposition by the precursor alone, or a window's upper end, is therefore no sign that it's stable. In the other limit, if its carbon can also become graphite with no barrier, which may be too easy, the precursor alone first goes on depositing at 200 °C in rev-vdW-DF2. Only bare C atoms and chains become graphite, so any other fragments can jam the face, and delay that by over 100 K. In rev-vdW-DF2 at 50 to 350 °C a dose converts or removes nearly all of the main solid in the one layer within reach, so with a deeper reach it might go on. Near or below the simulated amounts of Ni* and O*, DFT's layers rebuild the face or react, so their saturation is unsure, and a real face may go on reacting.", "RPBE": 648.0}, {"member": "Si3H8", "note": "None up to 923 K in rev-vdW-DF2, r²SCAN+rVV10 and optB88-vdW. The cycles already deposit from 323 K in r²SCAN+rVV10 (solid SiO2), 323 K in optB88-vdW (solid SiO2) and 473 K in RPBE (solid SiO2), and only the favouring of that solid keeps this from counting. How much of it would form wasn't calculated. At 450 °C in RPBE the deposit's ratio of Si to Ni is over an eighth off 1, so some or all of it is another silicide or the metal, though it counts as NiSi. Any metal from the precursor by itself grows at this compound face's rates, though it would soon cover the face, so such growth may be false. As the precursor lands, a ligand already lets go of much of its hold on the metal, so its binding includes that, and its first barriers aren't those of the whole molecule. Whether a search finds such a form is partly chance, and can make similar precursors' binding differ by over 2 eV. The precursor's carbon has no sink in the model's main runs, so any that stays shuts the face, and limits the growth by assumption. A lack of deposition by the precursor alone, or a window's upper end, is therefore no sign that it's stable. In the other limit, if its carbon can also become graphite with no barrier, which may be too easy, the precursor alone first goes on depositing at 200 °C in rev-vdW-DF2. Only bare C atoms and chains become graphite, so any other fragments can jam the face, and delay that by over 100 K. Growth counts as self-limited at 175 °C in optB88-vdW, though it's unlimited at a lower temperature. Only thresholds tell the two apart, so it may still rise in step with the dose. At 50 °C in r²SCAN+rVV10 the cycles don't settle, but swing, and their mean is given. Such swings need the model's uniform layer, and may not be real. In rev-vdW-DF2 at 50 to 350 °C a dose converts or removes nearly all of the main solid in the one layer within reach, so with a deeper reach it might go on. Near or below the simulated amounts of Ni* and O*, DFT's layers rebuild the face or react, so their saturation is unsure, and a real face may go on reacting.", "RPBE": 623.0}, {"member": "SiCl4 and then H2", "note": "None up to 923 K in rev-vdW-DF2, r²SCAN+rVV10, optB88-vdW and RPBE. Any metal from the precursor by itself grows at this compound face's rates, though it would soon cover the face, so such growth may be false. As the precursor lands, a ligand already lets go of much of its hold on the metal, so its binding includes that, and its first barriers aren't those of the whole molecule. Whether a search finds such a form is partly chance, and can make similar precursors' binding differ by over 2 eV. The precursor's carbon has no sink in the model's main runs, so any that stays shuts the face, and limits the growth by assumption. A lack of deposition by the precursor alone, or a window's upper end, is therefore no sign that it's stable. In the other limit, if its carbon can also become graphite with no barrier, which may be too easy, the precursor alone first goes on depositing at 200 °C in rev-vdW-DF2. Only bare C atoms and chains become graphite, so any other fragments can jam the face, and delay that by over 100 K. Near or below the simulated amounts of Ni* and O*, DFT's layers rebuild the face or react, so their saturation is unsure, and a real face may go on reacting."}, {"member": "SiH2Cl2", "note": "None up to 923 K in rev-vdW-DF2, r²SCAN+rVV10, optB88-vdW and RPBE. With shared crowding, 423 K. The cycles already deposit from 323 K in rev-vdW-DF2 (solid SiO2), 398 K in r²SCAN+rVV10 (solid SiO2) and 323 K in optB88-vdW (solid SiO2), and only the favouring of that solid keeps this from counting. How much of it would form wasn't calculated. Any metal from the precursor by itself grows at this compound face's rates, though it would soon cover the face, so such growth may be false. As the precursor lands, a ligand already lets go of much of its hold on the metal, so its binding includes that, and its first barriers aren't those of the whole molecule. Whether a search finds such a form is partly chance, and can make similar precursors' binding differ by over 2 eV. The precursor's carbon has no sink in the model's main runs, so any that stays shuts the face, and limits the growth by assumption. A lack of deposition by the precursor alone, or a window's upper end, is therefore no sign that it's stable. In the other limit, if its carbon can also become graphite with no barrier, which may be too easy, the precursor alone first goes on depositing at 200 °C in rev-vdW-DF2. Only bare C atoms and chains become graphite, so any other fragments can jam the face, and delay that by over 100 K. NiCl2 leaves as fast as its vapour pressure in the model allows at 475 to 500 °C in r²SCAN+rVV10. That rate is an upper bound, and the pressure can be several powers of ten off, so any etching, onset or end of growth there is unsure. In rev-vdW-DF2 at 100 to 325 °C a dose converts or removes nearly all of the main solid in the one layer within reach, so with a deeper reach it might go on. Near or below the simulated amounts of Ni* and O*, DFT's layers rebuild the face or react, so their saturation is unsure, and a real face may go on reacting."}, {"member": "SiH2I2", "note": "None up to 923 K in rev-vdW-DF2, r²SCAN+rVV10, optB88-vdW and RPBE. With shared crowding, 398 K. The cycles already deposit from 473 K in rev-vdW-DF2 (solid Si3N4), 523 K in r²SCAN+rVV10 (solid Si3N4), 498 K in optB88-vdW (solid Si3N4) and 473 K in RPBE (solid SiO2), and only the favouring of that solid keeps this from counting. How much of it would form wasn't calculated. Any metal from the precursor by itself grows at this compound face's rates, though it would soon cover the face, so such growth may be false. As the precursor lands, a ligand already lets go of much of its hold on the metal, so its binding includes that, and its first barriers aren't those of the whole molecule. Whether a search finds such a form is partly chance, and can make similar precursors' binding differ by over 2 eV. The precursor's carbon has no sink in the model's main runs, so any that stays shuts the face, and limits the growth by assumption. A lack of deposition by the precursor alone, or a window's upper end, is therefore no sign that it's stable. In the other limit, if its carbon can also become graphite with no barrier, which may be too easy, the precursor alone first goes on depositing at 200 °C in rev-vdW-DF2. Only bare C atoms and chains become graphite, so any other fragments can jam the face, and delay that by over 100 K. In rev-vdW-DF2 at 200 to 350 °C a dose converts or removes nearly all of the main solid in the one layer within reach, so with a deeper reach it might go on. Near or below the simulated amounts of Ni* and O*, DFT's layers rebuild the face or react, so their saturation is unsure, and a real face may go on reacting."}, {"member": "SiH3CH3", "note": "None up to 923 K in rev-vdW-DF2, r²SCAN+rVV10 and optB88-vdW. The cycles already deposit from 473 K in rev-vdW-DF2 (solid C), 498 K in r²SCAN+rVV10 (solid C), 448 K in optB88-vdW (solid C) and 473 K in RPBE (solid C), and only the favouring of that solid keeps this from counting. How much of it would form wasn't calculated. At 450 °C in RPBE the deposit's ratio of Si to Ni is over an eighth off 1, so some or all of it is another silicide or the metal, though it counts as NiSi. Any metal from the precursor by itself grows at this compound face's rates, though it would soon cover the face, so such growth may be false. As the precursor lands, a ligand already lets go of much of its hold on the metal, so its binding includes that, and its first barriers aren't those of the whole molecule. Whether a search finds such a form is partly chance, and can make similar precursors' binding differ by over 2 eV. The precursor's carbon has no sink in the model's main runs, so any that stays shuts the face, and limits the growth by assumption. A lack of deposition by the precursor alone, or a window's upper end, is therefore no sign that it's stable. In the other limit, if its carbon can also become graphite with no barrier, which may be too easy, the precursor alone first goes on depositing at 200 °C in rev-vdW-DF2. Only bare C atoms and chains become graphite, so any other fragments can jam the face, and delay that by over 100 K. In rev-vdW-DF2 at 200 to 350 °C a dose converts or removes nearly all of the main solid in the one layer within reach, so with a deeper reach it might go on. Near or below the simulated amounts of Ni* and O*, DFT's layers rebuild the face or react, so their saturation is unsure, and a real face may go on reacting.", "RPBE": 723.0}, {"member": "SiH3Cl", "note": "None up to 923 K in rev-vdW-DF2, r²SCAN+rVV10, optB88-vdW and RPBE. With shared crowding, 698 K. The cycles already deposit from 323 K in rev-vdW-DF2 (solid SiO2) and 323 K in optB88-vdW (solid SiO2), and only the favouring of that solid keeps this from counting. How much of it would form wasn't calculated. Any metal from the precursor by itself grows at this compound face's rates, though it would soon cover the face, so such growth may be false. As the precursor lands, a ligand already lets go of much of its hold on the metal, so its binding includes that, and its first barriers aren't those of the whole molecule. Whether a search finds such a form is partly chance, and can make similar precursors' binding differ by over 2 eV. The precursor's carbon has no sink in the model's main runs, so any that stays shuts the face, and limits the growth by assumption. A lack of deposition by the precursor alone, or a window's upper end, is therefore no sign that it's stable. In the other limit, if its carbon can also become graphite with no barrier, which may be too easy, the precursor alone first goes on depositing at 200 °C in rev-vdW-DF2. Only bare C atoms and chains become graphite, so any other fragments can jam the face, and delay that by over 100 K. At 50 °C in optB88-vdW the cycles don't settle, but swing, and their mean is given. Such swings need the model's uniform layer, and may not be real. In rev-vdW-DF2 at 100 to 350 °C a dose converts or removes nearly all of the main solid in the one layer within reach, so with a deeper reach it might go on. Near or below the simulated amounts of Ni* and O*, DFT's layers rebuild the face or react, so their saturation is unsure, and a real face may go on reacting."}, {"member": "SiH3N(CH3)2", "note": "None up to 923 K in rev-vdW-DF2, r²SCAN+rVV10, optB88-vdW and RPBE. With shared crowding, 773 K. The cycles already deposit from 473 K in RPBE (solid SiO2), and only the favouring of that solid keeps this from counting. How much of it would form wasn't calculated. Any metal from the precursor by itself grows at this compound face's rates, though it would soon cover the face, so such growth may be false. As the precursor lands, a ligand already lets go of much of its hold on the metal, so its binding includes that, and its first barriers aren't those of the whole molecule. Whether a search finds such a form is partly chance, and can make similar precursors' binding differ by over 2 eV. The precursor's carbon has no sink in the model's main runs, so any that stays shuts the face, and limits the growth by assumption. A lack of deposition by the precursor alone, or a window's upper end, is therefore no sign that it's stable. In the other limit, if its carbon can also become graphite with no barrier, which may be too easy, the precursor alone first goes on depositing at 200 °C in rev-vdW-DF2. Only bare C atoms and chains become graphite, so any other fragments can jam the face, and delay that by over 100 K. Growth counts as self-limited at 150 to 175 °C in optB88-vdW, though it's unlimited at a lower temperature. Only thresholds tell the two apart, so it may still rise in step with the dose. In rev-vdW-DF2 at 50 to 350 °C a dose converts or removes nearly all of the main solid in the one layer within reach, so with a deeper reach it might go on. Near or below the simulated amounts of Ni* and O*, DFT's layers rebuild the face or react, so their saturation is unsure, and a real face may go on reacting."}, {"member": "SiH4", "note": "None up to 923 K in rev-vdW-DF2, r²SCAN+rVV10 and optB88-vdW. With shared crowding, 773 K. The cycles already deposit from 323 K in r²SCAN+rVV10 (solid SiO2), 323 K in optB88-vdW (solid SiO2) and 373 K in RPBE (solid SiO2), and only the favouring of that solid keeps this from counting. How much of it would form wasn't calculated. At 425 and 550 °C in RPBE the deposit's ratio of Si to Ni is over an eighth off 1, so some or all of it is another silicide or the metal, though it counts as NiSi. Any metal from the precursor by itself grows at this compound face's rates, though it would soon cover the face, so such growth may be false. As the precursor lands, a ligand already lets go of much of its hold on the metal, so its binding includes that, and its first barriers aren't those of the whole molecule. Whether a search finds such a form is partly chance, and can make similar precursors' binding differ by over 2 eV. The precursor's carbon has no sink in the model's main runs, so any that stays shuts the face, and limits the growth by assumption. A lack of deposition by the precursor alone, or a window's upper end, is therefore no sign that it's stable. In the other limit, if its carbon can also become graphite with no barrier, which may be too easy, the precursor alone first goes on depositing at 200 °C in rev-vdW-DF2. Only bare C atoms and chains become graphite, so any other fragments can jam the face, and delay that by over 100 K. In rev-vdW-DF2 at 50 to 350 °C a dose converts or removes nearly all of the main solid in the one layer within reach, so with a deeper reach it might go on. Near or below the simulated amounts of Ni* and O*, DFT's layers rebuild the face or react, so their saturation is unsure, and a real face may go on reacting.", "RPBE": 698.0}, {"member": "SiH4 and then H2", "note": "None up to 923 K in rev-vdW-DF2, r²SCAN+rVV10 and optB88-vdW. With shared crowding, 773 K. The cycles already deposit from 323 K in r²SCAN+rVV10 (solid SiO2) and 323 K in optB88-vdW (solid SiO2), and only the favouring of that solid keeps this from counting. How much of it would form wasn't calculated. At 425 and 550 °C in RPBE the deposit's ratio of Si to Ni is over an eighth off 1, so some or all of it is another silicide or the metal, though it counts as NiSi. Any metal from the precursor by itself grows at this compound face's rates, though it would soon cover the face, so such growth may be false. As the precursor lands, a ligand already lets go of much of its hold on the metal, so its binding includes that, and its first barriers aren't those of the whole molecule. Whether a search finds such a form is partly chance, and can make similar precursors' binding differ by over 2 eV. The precursor's carbon has no sink in the model's main runs, so any that stays shuts the face, and limits the growth by assumption. A lack of deposition by the precursor alone, or a window's upper end, is therefore no sign that it's stable. In the other limit, if its carbon can also become graphite with no barrier, which may be too easy, the precursor alone first goes on depositing at 200 °C in rev-vdW-DF2. Only bare C atoms and chains become graphite, so any other fragments can jam the face, and delay that by over 100 K. In rev-vdW-DF2 at 50 to 400 °C a dose converts or removes nearly all of the main solid in the one layer within reach, so with a deeper reach it might go on. Near or below the simulated amounts of Ni* and O*, DFT's layers rebuild the face or react, so their saturation is unsure, and a real face may go on reacting.", "RPBE": 698.0}, {"member": "SiHCl3 and then H2", "note": "None up to 923 K in rev-vdW-DF2, r²SCAN+rVV10, optB88-vdW and RPBE. Any metal from the precursor by itself grows at this compound face's rates, though it would soon cover the face, so such growth may be false. As the precursor lands, a ligand already lets go of much of its hold on the metal, so its binding includes that, and its first barriers aren't those of the whole molecule. Whether a search finds such a form is partly chance, and can make similar precursors' binding differ by over 2 eV. The precursor's carbon has no sink in the model's main runs, so any that stays shuts the face, and limits the growth by assumption. A lack of deposition by the precursor alone, or a window's upper end, is therefore no sign that it's stable. In the other limit, if its carbon can also become graphite with no barrier, which may be too easy, the precursor alone first goes on depositing at 200 °C in rev-vdW-DF2. Only bare C atoms and chains become graphite, so any other fragments can jam the face, and delay that by over 100 K. NiCl2 leaves as fast as its vapour pressure in the model allows at 325 to 425 °C in r²SCAN+rVV10. That rate is an upper bound, and the pressure can be several powers of ten off, so any etching, onset or end of growth there is unsure. Near or below the simulated amounts of Ni* and O*, DFT's layers rebuild the face or react, so their saturation is unsure, and a real face may go on reacting."}]}, {"quantity": "the width of the film's window of self-limited growth up to 400 °C, in K (25 for each temperature in it)", "methods_and_checks": ["Our own mean-field simulations of thermal ALD on one face of the film, every 25 °C from 50 to 650 °C, with rate constants from plane-wave DFT: rev-vdW-DF2's structures and vibrations, and each functional's single points. Doses are 10 Pa of the precursor for 2 s and 100 Pa of each co-reactant for 10 s. optB88-vdW is close kin to rev-vdW-DF2, and RPBE has no dispersion, which can give a molecule a false barrier to landing. The model has only the film's own surface and buries free carbon only where a quantity says so, so it can miss the decomposition that ends a real window. It assumes that by-products never return, so that an uphill cycle can run, that a dose of Si or B limits itself, and that just one layer of a compound film can react in a cycle, and mixes freely. It also assumes that H and a co-reactant's own species don't crowd the precursor's, though in DFT's layers they do. Many windows rest on that, so a note gives rev-vdW-DF2's value with shared crowding where it differs. Each cycle has its own list of steps, whose choice can change a carbon-bearing precursor's growth hundreds of times, and decide whether there is any. A full layer can jam, since a step's products need their whole size in it, which can give a false lack of growth. Growth can be very sensitive to those sizes: making one residue 7% smaller cut one cycle's a hundredfold, and giving fragments that differ only in H their own sizes, in place of one, moved some onsets by over 200 K, in several functionals alike. Growth counts as the film's where it's near its composition, the precursor doesn't go on depositing with its residues, and no one foreign solid stays favoured, with over one atom a nm² of its foreign elements on the face, through all the doses (in unlimited growth, the precursor's) of the last cycle, or of most of the last ones where they swing. One usually is after some dose, so a real film may be impure. Growth doesn't count as self-limited where a longer dose of the precursor, or of a co-reactant with Al or Zn, was found to raise the deposit steeply, to several layers. All four functionals put every checked deposition from a halide, a carbonyl or RuO4 too far uphill, by about half of its enthalpy's mean size, so a lack of growth, or etching, may be false even where they agree. This model missed our pass mark against published processes (70% of each outcome right, and temperatures within 50 K, better than guessing their median and 75% in order). So did an earlier version, whose cases guided its changes. It ran at its own doses, on flat faces, and is fitted to no case, but wasn't built blind to any. Growth counted, self-limited or not, at any temperature that the paper tried, unless one foreign solid stayed favoured. The figures are rev-vdW-DF2's. Its new cases are too few for a pass. Of 6 processes that grew the metal, it grew it in 3, but all of those are just old cases with one more dose. In 6 that grew an oxide or a nitride, it grew no metal, but nothing else either. For 7 precursors, its temperatures of decomposition were a mean 219 K from the published ones (42% of the absolute temperature; +162 K with its sign), or 120 K (23%; +40 K) if their carbon can become graphite, against 85 K for guessing their median. Many of the published ones are only upper bounds, and one is disputed. On the old cases, which are no test of the changes, it grew the metal in 19 of the 24 that did (RPBE in 4, and rev-vdW-DF2 in 2 if every adsorbate crowds every other), and wrongly in 3 of the 11 that didn't. It was off by 78 K (16%; +58 K) in 18 lowest reported temperatures of growth, against 47 K for guessing, and by 267 K (50%; +255 K) in 8 of decomposition, or 126 K (24%; +37 K) with graphite, against 86 K. Temperatures outside 50 to 650 °C count as those ends, and without graphite 9 of the 15 precursors didn't decompose below 650 °C. Most of the processes that grew the metal burn the ligands of Ru, Rh or Ir, and none confirms the model's growth from a chloride, or of a silicide or an aluminide. The model also missed our pass mark on published processes for Co, Cu, Ni, Pt, W and four nitrides, with no silicide or aluminide among them. They were listed beforehand, but the model was then changed after runs on closely related cycles, and a few weren't calculated. In rev-vdW-DF2 it grew the metal in 13 of 15 that did (7 if every adsorbate crowds every other, and 4 in RPBE), though two of those were only a Cu precursor's own decomposition. The count stayed at 13 until more of nitrogen's steps were added, which made it 14, but that came after these results had been seen, so the gain is no test. It grew the metal in just 2 of 12 more that had been set aside as poorer tests. It grew a conducting nitride in 2 of 10 that did, and only from 450 °C. Of 28 that gave an oxide, another nitride or nothing, it wrongly grew the conductor in 11 (4 with that crowding), and nothing in 14. With O₂ or O₃ as the only co-reactant, all 12 processes of Co, Cu, Ni and W really gave oxides, but it gave the metal in 7. It was off by a mean 122 K (23% of the absolute temperature; +89 K with its sign) in 11 lowest reported temperatures of growth, most of all on the nitrides, against 79 K for guessing their median. In 11 temperatures of decomposition, many only bounds and none on Cu or Ni, it was off by 264 K (51%; +264 K), or 135 K (26%; +84 K) with graphite, against 66 K. Those figures count as 650 °C the 2 that didn't grow below that, and the 7 that didn't decompose (1 with graphite)."], "members": [{"member": "Si2Cl6 and then H2", "note": "Any metal from the precursor by itself grows at this compound face's rates, though it would soon cover the face, so such growth may be false. As the precursor lands, a ligand already lets go of much of its hold on the metal, so its binding includes that, and its first barriers aren't those of the whole molecule. Whether a search finds such a form is partly chance, and can make similar precursors' binding differ by over 2 eV. The precursor's carbon has no sink in the model's main runs, so any that stays shuts the face, and limits the growth by assumption. A lack of deposition by the precursor alone, or a window's upper end, is therefore no sign that it's stable. In the other limit, if its carbon can also become graphite with no barrier, which may be too easy, the precursor alone first goes on depositing at 200 °C in rev-vdW-DF2. Only bare C atoms and chains become graphite, so any other fragments can jam the face, and delay that by over 100 K. Near or below the simulated amounts of Ni* and O*, DFT's layers rebuild the face or react, so their saturation is unsure, and a real face may go on reacting.", "rev-vdW-DF2": 0.0, "r²SCAN+rVV10": 0.0, "optB88-vdW": 0.0, "RPBE": 0.0}, {"member": "Si2H6", "note": "At 525 °C in RPBE the deposit's ratio of Si to Ni is over an eighth off 1, so some or all of it is another silicide or the metal, though it counts as NiSi. Any metal from the precursor by itself grows at this compound face's rates, though it would soon cover the face, so such growth may be false. As the precursor lands, a ligand already lets go of much of its hold on the metal, so its binding includes that, and its first barriers aren't those of the whole molecule. Whether a search finds such a form is partly chance, and can make similar precursors' binding differ by over 2 eV. The precursor's carbon has no sink in the model's main runs, so any that stays shuts the face, and limits the growth by assumption. A lack of deposition by the precursor alone, or a window's upper end, is therefore no sign that it's stable. In the other limit, if its carbon can also become graphite with no barrier, which may be too easy, the precursor alone first goes on depositing at 200 °C in rev-vdW-DF2. Only bare C atoms and chains become graphite, so any other fragments can jam the face, and delay that by over 100 K. In rev-vdW-DF2 at 50 to 350 °C a dose converts or removes nearly all of the main solid in the one layer within reach, so with a deeper reach it might go on. Near or below the simulated amounts of Ni* and O*, DFT's layers rebuild the face or react, so their saturation is unsure, and a real face may go on reacting.", "rev-vdW-DF2": 0.0, "r²SCAN+rVV10": 0.0, "optB88-vdW": 0.0, "RPBE": 0.0}, {"member": "Si3H8", "note": "At 450 °C in RPBE the deposit's ratio of Si to Ni is over an eighth off 1, so some or all of it is another silicide or the metal, though it counts as NiSi. Any metal from the precursor by itself grows at this compound face's rates, though it would soon cover the face, so such growth may be false. As the precursor lands, a ligand already lets go of much of its hold on the metal, so its binding includes that, and its first barriers aren't those of the whole molecule. Whether a search finds such a form is partly chance, and can make similar precursors' binding differ by over 2 eV. The precursor's carbon has no sink in the model's main runs, so any that stays shuts the face, and limits the growth by assumption. A lack of deposition by the precursor alone, or a window's upper end, is therefore no sign that it's stable. In the other limit, if its carbon can also become graphite with no barrier, which may be too easy, the precursor alone first goes on depositing at 200 °C in rev-vdW-DF2. Only bare C atoms and chains become graphite, so any other fragments can jam the face, and delay that by over 100 K. Growth counts as self-limited at 175 °C in optB88-vdW, though it's unlimited at a lower temperature. Only thresholds tell the two apart, so it may still rise in step with the dose. At 50 °C in r²SCAN+rVV10 the cycles don't settle, but swing, and their mean is given. Such swings need the model's uniform layer, and may not be real. In rev-vdW-DF2 at 50 to 350 °C a dose converts or removes nearly all of the main solid in the one layer within reach, so with a deeper reach it might go on. Near or below the simulated amounts of Ni* and O*, DFT's layers rebuild the face or react, so their saturation is unsure, and a real face may go on reacting.", "rev-vdW-DF2": 0.0, "r²SCAN+rVV10": 0.0, "optB88-vdW": 0.0, "RPBE": 0.0}, {"member": "SiCl4 and then H2", "note": "Any metal from the precursor by itself grows at this compound face's rates, though it would soon cover the face, so such growth may be false. As the precursor lands, a ligand already lets go of much of its hold on the metal, so its binding includes that, and its first barriers aren't those of the whole molecule. Whether a search finds such a form is partly chance, and can make similar precursors' binding differ by over 2 eV. The precursor's carbon has no sink in the model's main runs, so any that stays shuts the face, and limits the growth by assumption. A lack of deposition by the precursor alone, or a window's upper end, is therefore no sign that it's stable. In the other limit, if its carbon can also become graphite with no barrier, which may be too easy, the precursor alone first goes on depositing at 200 °C in rev-vdW-DF2. Only bare C atoms and chains become graphite, so any other fragments can jam the face, and delay that by over 100 K. Near or below the simulated amounts of Ni* and O*, DFT's layers rebuild the face or react, so their saturation is unsure, and a real face may go on reacting.", "rev-vdW-DF2": 0.0, "r²SCAN+rVV10": 0.0, "optB88-vdW": 0.0, "RPBE": 0.0}, {"member": "SiH2Cl2", "note": "With shared crowding, 50 K. Any metal from the precursor by itself grows at this compound face's rates, though it would soon cover the face, so such growth may be false. As the precursor lands, a ligand already lets go of much of its hold on the metal, so its binding includes that, and its first barriers aren't those of the whole molecule. Whether a search finds such a form is partly chance, and can make similar precursors' binding differ by over 2 eV. The precursor's carbon has no sink in the model's main runs, so any that stays shuts the face, and limits the growth by assumption. A lack of deposition by the precursor alone, or a window's upper end, is therefore no sign that it's stable. In the other limit, if its carbon can also become graphite with no barrier, which may be too easy, the precursor alone first goes on depositing at 200 °C in rev-vdW-DF2. Only bare C atoms and chains become graphite, so any other fragments can jam the face, and delay that by over 100 K. NiCl2 leaves as fast as its vapour pressure in the model allows at 475 to 500 °C in r²SCAN+rVV10. That rate is an upper bound, and the pressure can be several powers of ten off, so any etching, onset or end of growth there is unsure. In rev-vdW-DF2 at 100 to 325 °C a dose converts or removes nearly all of the main solid in the one layer within reach, so with a deeper reach it might go on. Near or below the simulated amounts of Ni* and O*, DFT's layers rebuild the face or react, so their saturation is unsure, and a real face may go on reacting.", "rev-vdW-DF2": 0.0, "r²SCAN+rVV10": 0.0, "optB88-vdW": 0.0, "RPBE": 0.0}, {"member": "SiH2I2", "note": "With shared crowding, 100 K. Any metal from the precursor by itself grows at this compound face's rates, though it would soon cover the face, so such growth may be false. As the precursor lands, a ligand already lets go of much of its hold on the metal, so its binding includes that, and its first barriers aren't those of the whole molecule. Whether a search finds such a form is partly chance, and can make similar precursors' binding differ by over 2 eV. The precursor's carbon has no sink in the model's main runs, so any that stays shuts the face, and limits the growth by assumption. A lack of deposition by the precursor alone, or a window's upper end, is therefore no sign that it's stable. In the other limit, if its carbon can also become graphite with no barrier, which may be too easy, the precursor alone first goes on depositing at 200 °C in rev-vdW-DF2. Only bare C atoms and chains become graphite, so any other fragments can jam the face, and delay that by over 100 K. In rev-vdW-DF2 at 200 to 350 °C a dose converts or removes nearly all of the main solid in the one layer within reach, so with a deeper reach it might go on. Near or below the simulated amounts of Ni* and O*, DFT's layers rebuild the face or react, so their saturation is unsure, and a real face may go on reacting.", "rev-vdW-DF2": 0.0, "r²SCAN+rVV10": 0.0, "optB88-vdW": 0.0, "RPBE": 0.0}, {"member": "SiH3CH3", "note": "At 450 °C in RPBE the deposit's ratio of Si to Ni is over an eighth off 1, so some or all of it is another silicide or the metal, though it counts as NiSi. Any metal from the precursor by itself grows at this compound face's rates, though it would soon cover the face, so such growth may be false. As the precursor lands, a ligand already lets go of much of its hold on the metal, so its binding includes that, and its first barriers aren't those of the whole molecule. Whether a search finds such a form is partly chance, and can make similar precursors' binding differ by over 2 eV. The precursor's carbon has no sink in the model's main runs, so any that stays shuts the face, and limits the growth by assumption. A lack of deposition by the precursor alone, or a window's upper end, is therefore no sign that it's stable. In the other limit, if its carbon can also become graphite with no barrier, which may be too easy, the precursor alone first goes on depositing at 200 °C in rev-vdW-DF2. Only bare C atoms and chains become graphite, so any other fragments can jam the face, and delay that by over 100 K. In rev-vdW-DF2 at 200 to 350 °C a dose converts or removes nearly all of the main solid in the one layer within reach, so with a deeper reach it might go on. Near or below the simulated amounts of Ni* and O*, DFT's layers rebuild the face or react, so their saturation is unsure, and a real face may go on reacting.", "rev-vdW-DF2": 0.0, "r²SCAN+rVV10": 0.0, "optB88-vdW": 0.0, "RPBE": 0.0}, {"member": "SiH3Cl", "note": "Any metal from the precursor by itself grows at this compound face's rates, though it would soon cover the face, so such growth may be false. As the precursor lands, a ligand already lets go of much of its hold on the metal, so its binding includes that, and its first barriers aren't those of the whole molecule. Whether a search finds such a form is partly chance, and can make similar precursors' binding differ by over 2 eV. The precursor's carbon has no sink in the model's main runs, so any that stays shuts the face, and limits the growth by assumption. A lack of deposition by the precursor alone, or a window's upper end, is therefore no sign that it's stable. In the other limit, if its carbon can also become graphite with no barrier, which may be too easy, the precursor alone first goes on depositing at 200 °C in rev-vdW-DF2. Only bare C atoms and chains become graphite, so any other fragments can jam the face, and delay that by over 100 K. At 50 °C in optB88-vdW the cycles don't settle, but swing, and their mean is given. Such swings need the model's uniform layer, and may not be real. In rev-vdW-DF2 at 100 to 350 °C a dose converts or removes nearly all of the main solid in the one layer within reach, so with a deeper reach it might go on. Near or below the simulated amounts of Ni* and O*, DFT's layers rebuild the face or react, so their saturation is unsure, and a real face may go on reacting.", "rev-vdW-DF2": 0.0, "r²SCAN+rVV10": 0.0, "optB88-vdW": 0.0, "RPBE": 0.0}, {"member": "SiH3N(CH3)2", "note": "Any metal from the precursor by itself grows at this compound face's rates, though it would soon cover the face, so such growth may be false. As the precursor lands, a ligand already lets go of much of its hold on the metal, so its binding includes that, and its first barriers aren't those of the whole molecule. Whether a search finds such a form is partly chance, and can make similar precursors' binding differ by over 2 eV. The precursor's carbon has no sink in the model's main runs, so any that stays shuts the face, and limits the growth by assumption. A lack of deposition by the precursor alone, or a window's upper end, is therefore no sign that it's stable. In the other limit, if its carbon can also become graphite with no barrier, which may be too easy, the precursor alone first goes on depositing at 200 °C in rev-vdW-DF2. Only bare C atoms and chains become graphite, so any other fragments can jam the face, and delay that by over 100 K. Growth counts as self-limited at 150 to 175 °C in optB88-vdW, though it's unlimited at a lower temperature. Only thresholds tell the two apart, so it may still rise in step with the dose. In rev-vdW-DF2 at 50 to 350 °C a dose converts or removes nearly all of the main solid in the one layer within reach, so with a deeper reach it might go on. Near or below the simulated amounts of Ni* and O*, DFT's layers rebuild the face or react, so their saturation is unsure, and a real face may go on reacting.", "rev-vdW-DF2": 0.0, "r²SCAN+rVV10": 0.0, "optB88-vdW": 0.0, "RPBE": 0.0}, {"member": "SiH4", "note": "At 425 and 550 °C in RPBE the deposit's ratio of Si to Ni is over an eighth off 1, so some or all of it is another silicide or the metal, though it counts as NiSi. Any metal from the precursor by itself grows at this compound face's rates, though it would soon cover the face, so such growth may be false. As the precursor lands, a ligand already lets go of much of its hold on the metal, so its binding includes that, and its first barriers aren't those of the whole molecule. Whether a search finds such a form is partly chance, and can make similar precursors' binding differ by over 2 eV. The precursor's carbon has no sink in the model's main runs, so any that stays shuts the face, and limits the growth by assumption. A lack of deposition by the precursor alone, or a window's upper end, is therefore no sign that it's stable. In the other limit, if its carbon can also become graphite with no barrier, which may be too easy, the precursor alone first goes on depositing at 200 °C in rev-vdW-DF2. Only bare C atoms and chains become graphite, so any other fragments can jam the face, and delay that by over 100 K. In rev-vdW-DF2 at 50 to 350 °C a dose converts or removes nearly all of the main solid in the one layer within reach, so with a deeper reach it might go on. Near or below the simulated amounts of Ni* and O*, DFT's layers rebuild the face or react, so their saturation is unsure, and a real face may go on reacting.", "rev-vdW-DF2": 0.0, "r²SCAN+rVV10": 0.0, "optB88-vdW": 0.0, "RPBE": 0.0}, {"member": "SiH4 and then H2", "note": "At 425 and 550 °C in RPBE the deposit's ratio of Si to Ni is over an eighth off 1, so some or all of it is another silicide or the metal, though it counts as NiSi. Any metal from the precursor by itself grows at this compound face's rates, though it would soon cover the face, so such growth may be false. As the precursor lands, a ligand already lets go of much of its hold on the metal, so its binding includes that, and its first barriers aren't those of the whole molecule. Whether a search finds such a form is partly chance, and can make similar precursors' binding differ by over 2 eV. The precursor's carbon has no sink in the model's main runs, so any that stays shuts the face, and limits the growth by assumption. A lack of deposition by the precursor alone, or a window's upper end, is therefore no sign that it's stable. In the other limit, if its carbon can also become graphite with no barrier, which may be too easy, the precursor alone first goes on depositing at 200 °C in rev-vdW-DF2. Only bare C atoms and chains become graphite, so any other fragments can jam the face, and delay that by over 100 K. In rev-vdW-DF2 at 50 to 400 °C a dose converts or removes nearly all of the main solid in the one layer within reach, so with a deeper reach it might go on. Near or below the simulated amounts of Ni* and O*, DFT's layers rebuild the face or react, so their saturation is unsure, and a real face may go on reacting.", "rev-vdW-DF2": 0.0, "r²SCAN+rVV10": 0.0, "optB88-vdW": 0.0, "RPBE": 0.0}, {"member": "SiHCl3 and then H2", "note": "Any metal from the precursor by itself grows at this compound face's rates, though it would soon cover the face, so such growth may be false. As the precursor lands, a ligand already lets go of much of its hold on the metal, so its binding includes that, and its first barriers aren't those of the whole molecule. Whether a search finds such a form is partly chance, and can make similar precursors' binding differ by over 2 eV. The precursor's carbon has no sink in the model's main runs, so any that stays shuts the face, and limits the growth by assumption. A lack of deposition by the precursor alone, or a window's upper end, is therefore no sign that it's stable. In the other limit, if its carbon can also become graphite with no barrier, which may be too easy, the precursor alone first goes on depositing at 200 °C in rev-vdW-DF2. Only bare C atoms and chains become graphite, so any other fragments can jam the face, and delay that by over 100 K. NiCl2 leaves as fast as its vapour pressure in the model allows at 325 to 425 °C in r²SCAN+rVV10. That rate is an upper bound, and the pressure can be several powers of ten off, so any etching, onset or end of growth there is unsure. Near or below the simulated amounts of Ni* and O*, DFT's layers rebuild the face or react, so their saturation is unsure, and a real face may go on reacting.", "rev-vdW-DF2": 0.0, "r²SCAN+rVV10": 0.0, "optB88-vdW": 0.0, "RPBE": 0.0}], "agreement": {"margin": 25.0, "all methods but RPBE": {"on_each_member's_sign": {"agree": 0, "disagree": 0, "too_close_to_tell": 12}, "on_each_pair's_order": {"agree": 0, "disagree": 0, "too_close_to_tell": 66}}, "all methods": {"on_each_member's_sign": {"agree": 0, "disagree": 0, "too_close_to_tell": 12}, "on_each_pair's_order": {"agree": 0, "disagree": 0, "too_close_to_tell": 66}}, "r²SCAN+rVV10 against rev-vdW-DF2": {"on_each_member's_sign": {"agree": 0, "disagree": 0, "too_close_to_tell": 12}, "on_each_pair's_order": {"agree": 0, "disagree": 0, "too_close_to_tell": 66}, "mean_difference": 0.0, "mean_absolute_difference_as_percent_of_the_mean_size": null, "mean_absolute_difference_in_changes_between_members_as_percent_of_their_mean_size": null}, "optB88-vdW against rev-vdW-DF2": {"on_each_member's_sign": {"agree": 0, "disagree": 0, "too_close_to_tell": 12}, "on_each_pair's_order": {"agree": 0, "disagree": 0, "too_close_to_tell": 66}, "mean_difference": 0.0, "mean_absolute_difference_as_percent_of_the_mean_size": null, "mean_absolute_difference_in_changes_between_members_as_percent_of_their_mean_size": null}, "RPBE against rev-vdW-DF2": {"on_each_member's_sign": {"agree": 0, "disagree": 0, "too_close_to_tell": 12}, "on_each_pair's_order": {"agree": 0, "disagree": 0, "too_close_to_tell": 66}, "mean_difference": 0.0, "mean_absolute_difference_as_percent_of_the_mean_size": null, "mean_absolute_difference_in_changes_between_members_as_percent_of_their_mean_size": null}}}]}